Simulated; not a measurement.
{"formula": "KRaTaS4", "space_group": "P2_1/m", "property": "orbital make-up of the electronic states", "method": {"name": "r²SCAN+rVV10, with Löwdin's projections of the states", "program": "our DFT code", "known_error": "In our tests on 61 crystals, our DFT code and VASP agreed within 0.05 eV on a centre and 1 point on a share nine times in ten, but another choice of orbitals often changes a share by 10 to 60% of itself, and typically moves a centre by 0.1 eV, or by 0.3 for an early metal's d and 0.7 for a metal's p."}, "notes": ["Our DFT code projects the states on free atoms' orbitals, made orthogonal by Löwdin's method, and our own script averages over energy, so counts and shares are approximate.", "A shell's centre is the mean energy of the middle 80% of its filled states, over all its element's atoms, and its marks are the means around their 10% and 90% points. Its count includes its share of the bonds, so a formally empty shell has one too.", "Energies are from the valence-band top, and states are counted down to −17 eV. A shell may have gaps between its marks, so its centre is a mean and needn't be a level. Weight in a distant band can pull a mark far out, and the centre too.", "The shares of the highest filled and the lowest empty state are means over any states that are degenerate with them. Those within 0.3 eV can differ, since a flatter band nearby can outweigh that state.", "The rest of the states lies in shells that aren't named, such as most elements' outer s, or in no orbital, as between the atoms. Most metals' empty p shells aren't projected on, so their neighbours' counts and shares take in part of that weight.", "The empty d shell of Ra is projected on for the shares, and not for the counts.", "The d shell of Ra is wide enough to take in part of the neighbours' states, so its weight in the filled states can be too high.", "These states are calculated without spin–orbit coupling, which would split Ta 5d.", "The remaining notes are on the crystal's structure and ground state.", "Nearly all the compounds of Ra from which the hull is built are copies of like elements' compounds, so a missing competing phase is likelier than usual.", "The gap in r²SCAN+rVV10 is typically 20 to 30% too narrow, by our tests."], "values": {"filled_shells": {"K 3p": {"electrons_per_atom": 6.0, "centre_eV": -12.68, "lower_mark_eV": -12.8, "upper_mark_eV": -12.5}, "Ta 5d": {"electrons_per_atom": 3.7, "centre_eV": null, "lower_mark_eV": null, "upper_mark_eV": -1.6}, "S 3p": {"electrons_per_atom": 4.8, "centre_eV": -1.51, "lower_mark_eV": -2.7, "upper_mark_eV": -0.4}}, "shares_within_0.3_eV_of_the_valence_band_top_percent": {"S 3p": 94, "Ra 6d": 2, "Ta 5d": 1, "the rest": 3}, "shares_within_0.3_eV_of_the_conduction_band_bottom_percent": {"Ta 5d": 56, "S 3p": 21, "Ra 6d": 12, "the rest": 12}, "shares_of_the_highest_filled_state_percent": {"S 3p": 96, "Ta 5d": 1, "Ra 6d": 1, "the rest": 2}, "shares_of_the_lowest_empty_state_percent": {"Ta 5d": 61, "S 3p": 17, "Ra 6d": 11, "the rest": 12}}, "structure": {"cell": {"a": 7.222, "b": 6.942, "c": 8.923, "beta": 107.71}, "sites": [["K", "2e", 0.203, 0.25, 0.4267], ["Ra", "2e", 0.2755, 0.25, 0.952], ["Ta", "2e", 0.7008, 0.25, 0.7821], ["S", "2e", 0.8633, 0.25, 0.0462], ["S", "2e", 0.9086, 0.25, 0.636], ["S", "4f", 0.5007, 0.0072, 0.2692]], "relaxed_in": "r²SCAN+rVV10", "starting_structure": "a guess, made by putting other elements into another crystal's structure, with its cell estimated from like compounds, by learned potentials and a fit to DFT's volumes"}, "ground_state": {"method": "r²SCAN+rVV10", "program": "our DFT code", "energy_above_hull_meV_per_atom": 19, "magnetic_order": "none"}, "notes_on_the_results": {"notes": ["Part of Ta 5d lies far down, among the s bands, which pull its lower mark down to −8.6 eV, and can pull its centre too, which comes out at −2.54 eV, so neither is given as a value.", "The highest energy at which K 3p holds most of the states is −12.62 eV, and the next band begins 0.50 eV above that."]}, "run_times": {"this_property": ["Our DFT code, r²SCAN+rVV10 single point with density of states, 2 runs (14 atoms, 48 k-points, 448-point k-mesh for the density of states): 62 to 70 s each on 16 vCPUs (Intel Xeon).", "Of these, the runs added for the analysis of the shells (methods run: r²SCAN+rVV10) used 19 vCPU-minutes.", "Of these, the runs added for the analysis of the band edges (methods run: r²SCAN+rVV10) used 17 vCPU-minutes.", "A calculation may also rest on runs that weren't added for it."]}}